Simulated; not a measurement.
{"series": "The slip by 1/2[1 -1 0] on (1 1 0) in rock-salt MgO, by biaxial strain", "what_changes": "the biaxial strain", "about": "These values are gathered from the members' own records, and the series may have further members that aren't given here. A pair of members is compared in the methods that have both. The methods disagree on it if two put it in opposite orders, each by more than any stated margin, and it's otherwise too close to tell if one is within that margin. Signs are counted likewise. A percentage is null where the mean size is within the margin. Agreement between methods doesn't show that they're right.", "quantities": [{"quantity": "the highest energy on the straight path, in mJ/m²", "methods_and_checks": [{"for": ["−2% of biaxial strain", "+2% of biaxial strain"], "about": "r²SCAN relaxed a member in the DFT code, with plane waves and PAW, and any other functional is a single point on that structure, scaled to its own volume but for HSE06 and TASK. The strain lies in the fault's plane, and the crystal is free along the normal. The energy of slip hasn't been checked against measurements. The effect of strain or of carriers hasn't been checked against measurements."}, {"for": ["none"], "about": "r²SCAN relaxed a member in the DFT code, with plane waves and PAW, and any other functional is a single point on that structure, scaled to its own volume but for HSE06 and TASK. The energy of slip hasn't been checked against measurements."}], "members": [{"member": "−2% of biaxial strain", "r2SCAN": 1263.0, "HSE06": 1219.0, "PBEsol": 1198.0, "LDA": 1315.0}, {"member": "none", "r2SCAN": 1108.0, "HSE06": 1062.0, "PBEsol": 1055.0, "LDA": 1167.0}, {"member": "+2% of biaxial strain", "r2SCAN": 935.0, "HSE06": 887.0, "PBEsol": 896.0, "LDA": 1000.0}], "agreement": {"margin": 5.0, "all methods": {"on_each_member's_sign": {"agree": 3, "disagree": 0}, "on_each_pair's_order": {"agree": 3, "disagree": 0}}, "HSE06 against r2SCAN": {"on_each_member's_sign": {"agree": 3, "disagree": 0}, "on_each_pair's_order": {"agree": 3, "disagree": 0}, "mean_difference": -46.0, "mean_absolute_difference_as_percent_of_the_mean_size": 4.2, "mean_absolute_difference_in_changes_between_members_as_percent_of_their_mean_size": 1.2}, "PBEsol against r2SCAN": {"on_each_member's_sign": {"agree": 3, "disagree": 0}, "on_each_pair's_order": {"agree": 3, "disagree": 0}, "mean_difference": -52.3, "mean_absolute_difference_as_percent_of_the_mean_size": 4.7, "mean_absolute_difference_in_changes_between_members_as_percent_of_their_mean_size": 7.9}, "LDA against r2SCAN": {"on_each_member's_sign": {"agree": 3, "disagree": 0}, "on_each_pair's_order": {"agree": 3, "disagree": 0}, "mean_difference": 58.7, "mean_absolute_difference_as_percent_of_the_mean_size": 5.3, "mean_absolute_difference_in_changes_between_members_as_percent_of_their_mean_size": 4.0}}}]}